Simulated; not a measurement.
{"material": "Cmce Bi₂TeO₆(010) on I4/mmm Sr₃Ti₂O₇(001)", "family": "junctions of semiconductors and insulators", "design": {"substrate": "Sr3Ti2O7", "film": "Bi2TeO6", "fit": 1}, "method": "One abrupt interface between two stoichiometric slabs in vacuum, at 0 K, with the film strained to the substrate. Indices are on the axes of each space group's standard setting. Each crystal was relaxed beforehand in r²SCAN+rVV10 in VASP. The learned potential PET-MAD ranked its faces and endings, and with D3 chose the arrangement, and but for magnetic metals and some other magnets set the film's thinning and inner displacements and each slab's far face, which DFT holds as they are. r²SCAN+rVV10 in our DFT code (PAW, 480 eV, dipole correction) relaxed up to 6 Å on each side of the interface, and the same atoms of each slab alone, for up to three pairs of endings. The values are those of the pair with the highest work of separation less the cost of its two cuts, which is the potential's less what the bare slabs gain in DFT. Band edges are those of the unstrained bulk crystals in HSE06, plus any spin–orbit shift from r²SCAN in VASP, lined up by the atoms' potentials in each slab's middle, and followed to the interface along any field there.", "check_against_measurements": {"summary": "The valence offsets were compared with published measurements on 103 pairs, whatever face was measured, and the conduction offsets on 40, many of them derived from measured gaps. They were 0.91 and 0.93 eV off (root mean square). Half of the valence offsets were within 0.38 eV, but 19 missed by over 1 eV, and the worst by 3.9 eV. Sorted afterwards, those with a face that is said to be made neutral by a partly filled plane, or with a warning of a field, did no better than predicting no change, and those with a gap of over 6 eV were about 1.2 eV off. The work and the dipole are unchecked. About a fifth of the library was added after this comparison: most of its magnets, ordered alloys and semimetals, every crystal of over 24 atoms, and those with Pr, Nd or a noble gas.", "properties": {"valence offset": {"bar": "missed, with a mean error in a change of 0.92 eV, against a bar of 0.35 and 1.76 for predicting no change", "least_change_taken_as_resolved": "0.95 eV"}, "conduction offset": {"bar": "missed, with a mean error in a change of 0.70 eV, against a bar of 0.35 and 1.42 for predicting no change", "least_change_taken_as_resolved": "0.95 eV"}}}, "known_limit": "Our DFT code often warns that a k-mesh, which is shifted off Γ, lacks the crystal's symmetry. For 107 bulk crystals with that warning, the HSE06 gaps were within 0.1 eV of VASP's. Its effect on the slabs is untested.", "warnings": ["Nothing tests how far the two crystals would react in time, or whether this interface could be grown. Other faces, endings or oxygen contents can give very different values."], "caution": "Some of these results are doubtful; see the notes after them.", "substrate": {"formula": "Sr3Ti2O7", "space_group": "I4/mmm", "lattice_lengths_A": [3.896, 3.896, 20.329], "face": "(001)", "cells_in_the_ending": 1, "outer_planes_before_relaxing": "SrO, TiO₂ at 2.0 Å", "on_the_relaxed_bare_face": "each element's outermost atom lies at a depth of 0.0 Å for O, 0.2 Å for Sr and 1.9 Å for Ti", "hse06_gap_eV": 3.45, "r2scan_rvv10_gap_without_spin_orbit_coupling_eV": 2.35, "spin_orbit_coupling_included": true, "bare_ionisation_energy_eV": 4.75, "bare_electron_affinity_eV": 1.3}, "film": {"formula": "Bi2TeO6", "space_group": "Cmce", "lattice_lengths_A": [5.362, 16.491, 5.373], "face": "(010)", "cells_in_the_ending": 1, "outer_planes_before_relaxing": "O₂, Bi₂ at 1.3 Å, O₂ at 2.3 Å (the cut goes through a plane of O₄, and leaves it partly filled, with O₂)", "on_the_relaxed_bare_face": "each element's outermost atom lies at a depth of 0.0 Å for O, 1.1 Å for Bi and 4.1 Å for Te", "note": "The lattice lengths are the unstrained crystal's, and the bare levels the strained film's.", "hse06_gap_eV": 2.97, "r2scan_rvv10_gap_without_spin_orbit_coupling_eV": 2.15, "spin_orbit_coupling_included": true, "bare_ionisation_energy_eV": 8.29, "bare_electron_affinity_eV": 5.32}, "fit": "1 cell of Bi₂TeO₆(010) on 2 of Sr₃Ti₂O₇(001), with [001] along [1-10], in 30.4 Å² and 102 atoms; the film is strained by +2.8% and +2.5% in the plane and −2.3% along its normal", "values": {"valence_offset_eV": -0.33, "conduction_offset_eV": -0.81, "work_of_separation_J_per_m2": 1.62, "shortest_distance_across_A": 2.18, "interface_dipole_eV": 3.21, "alignment": "staggered (type II), with the lower conduction edge in Bi₂TeO₆ and the higher valence edge in Sr₃Ti₂O₇"}, "standard_errors": {}, "definitions": {"valence_offset_eV": "The film's valence edge less the substrate's.", "conduction_offset_eV": "The film's conduction edge less the substrate's.", "work_of_separation_J_per_m2": "The energy to part the interface into two relaxed slabs, with the film still strained.", "shortest_distance_across_A": "The shortest distance between an atom of the substrate and one of the film.", "interface_dipole_eV": "How far joining raises the film's levels against the substrate's, from where a common vacuum level puts them."}, "search": ["the learned potential PET-MAD, with D3's dispersion, relaxed 32 placings, and has a work of separation of 1.65 J/m² for this one", "Sr₃Ti₂O₇ ends, before relaxing and in one cell of its face, in SrO, TiO₂ at 2.0 Å", "Bi₂TeO₆ ends, before relaxing and in one cell of its face, in O₂, Bi₂ at 1.3 Å, O₂ at 2.3 Å (the cut goes through a plane of O₄, and leaves it partly filled, with O₂)"], "other_endings": [], "bonding": "shortest distance across 2.18 Å (Bi–O, the film's atom first); contacts within 1.17 times their covalent radii and 0.7 Å of both atoms' shortest: Bi–O 3.3 per nm² at 2.18 Å, O–Sr 13.2 per nm² at 2.53–2.63 Å", "structure": {"cell_A": [[3.896, 3.896, 0.0], [-3.896, 3.896, 0.0], [0.0, 0.0, 57.6]], "symbols": "O Sr Ti O O Sr O O O Ti Sr O O Sr Ti O O Sr O O O Ti Sr O O Sr Ti O O Sr O O O Ti Sr O O Sr Ti O O Sr O O O Ti Sr O O O Bi Bi O O O O Te Te O O O O Bi Bi O O O O Bi Bi O O O O Te Te O O O O Bi Bi O O O O Bi Bi O O O O Te Te O O O O Bi Bi O O", "substrate_atoms": 48, "positions_from_the_learned_potential_A": [[3.89, 3.89, 6.88], [-1.94, 5.85, 7.08], [-3.89, 3.9, 8.79], [-0.0, 5.84, 8.83], [1.95, 3.89, 8.83], [-1.94, 5.85, 10.81], [3.89, 3.89, 10.8], [0.0, 1.95, 12.74], [-1.95, 3.9, 12.74], [0.0, 0.0, 12.77], [1.95, 1.95, 14.54], [0.0, 0.0, 14.72], [1.95, 1.95, 17.01], [0.0, 0.0, 17.2], [1.95, 1.95, 18.97], [1.95, 3.9, 19.0], [-0.0, 5.84, 19.0], [-0.01, 7.78, 20.96], [2.0, 2.01, 20.91], [-1.98, 3.88, 22.73], [-0.01, 2.0, 22.74], [-1.96, 5.81, 22.97], [-0.0, 7.72, 24.71], [1.7, 1.73, 24.76], [-0.0, 3.89, 6.88], [-1.94, 1.95, 7.08], [0.01, 3.9, 8.79], [-0.0, 1.95, 8.83], [-1.95, 3.89, 8.83], [-1.94, 1.95, 10.81], [-0.0, 3.89, 10.8], [0.0, 5.84, 12.74], [1.95, 3.9, 12.74], [0.0, 3.9, 12.77], [1.95, 5.84, 14.54], [0.0, 3.9, 14.72], [1.95, 5.84, 17.01], [0.0, 3.9, 17.2], [1.95, 5.84, 18.97], [-1.95, 3.9, 19.0], [-0.0, 1.95, 19.0], [0.02, 3.91, 20.96], [1.88, 5.78, 20.94], [1.99, 3.92, 23.01], [0.02, 5.81, 23.01], [-1.89, 1.98, 22.88], [0.09, 3.93, 24.74], [-1.7, 2.24, 24.94], [0.45, 2.16, 50.71], [-1.82, 3.78, 50.72], [-1.27, 2.15, 49.61], [-1.8, 5.5, 49.62], [-0.17, 3.67, 48.41], [-3.3, 4.37, 48.41], [2.21, 3.74, 47.09], [0.49, 5.93, 47.02], [0.27, 3.96, 46.59], [-3.63, 3.97, 46.59], [-1.68, 4.17, 46.1], [0.05, 2.02, 46.16], [0.61, 4.18, 44.76], [-0.05, 7.63, 44.76], [-1.72, 1.95, 43.79], [-1.62, 5.96, 43.79], [0.28, 5.91, 42.54], [2.23, 3.96, 42.53], [-1.67, 3.96, 42.55], [0.29, 2.01, 42.56], [-3.56, 4.01, 41.29], [0.23, 3.91, 41.29], [-2.0, 5.68, 40.33], [-1.34, 2.24, 40.33], [0.28, 5.89, 38.98], [2.24, 3.95, 38.89], [-1.67, 5.9, 38.52], [-1.67, 2.0, 38.51], [0.28, 2.01, 38.05], [-1.67, 3.95, 38.14], [-1.34, 6.13, 36.7], [1.9, 5.68, 36.7], [-3.66, 3.9, 35.74], [0.33, 4.01, 35.74], [2.23, 3.96, 34.49], [0.28, 5.9, 34.48], [0.28, 2.01, 34.49], [-1.66, 3.96, 34.5], [-1.61, 2.06, 33.24], [-1.72, 5.85, 33.24], [-0.06, 3.73, 32.27], [-3.29, 4.19, 32.27], [2.24, 3.7, 30.89], [0.5, 5.9, 30.82], [0.28, 3.95, 30.44], [-3.61, 3.95, 30.45], [-1.67, 4.17, 29.94], [0.06, 1.98, 30.01], [0.71, 4.19, 28.63], [-0.06, 7.48, 28.59], [1.89, 5.8, 27.16], [2.25, 2.32, 27.77], [-0.04, 5.78, 26.45], [2.05, 3.89, 26.4]], "relaxed_positions_A": [[3.89, 3.89, 6.88], [-1.94, 5.85, 7.08], [-3.89, 3.9, 8.79], [-0.0, 5.84, 8.83], [1.95, 3.89, 8.83], [-1.94, 5.85, 10.81], [3.89, 3.89, 10.8], [0.0, 1.95, 12.74], [-1.95, 3.9, 12.74], [0.0, 0.0, 12.77], [1.95, 1.95, 14.54], [0.0, 0.0, 14.72], [1.95, 1.95, 17.01], [0.0, 0.0, 17.2], [1.95, 1.95, 18.97], [1.95, 3.9, 19.0], [0.0, 5.84, 19.0], [-0.01, 7.78, 20.95], [2.0, 2.0, 20.93], [-1.97, 3.88, 22.76], [-0.01, 1.98, 22.77], [-1.95, 5.82, 22.98], [0.0, 7.74, 24.72], [1.72, 1.74, 24.79], [-0.0, 3.89, 6.88], [-1.94, 1.95, 7.08], [0.01, 3.9, 8.79], [-0.0, 1.95, 8.83], [-1.95, 3.89, 8.83], [-1.94, 1.95, 10.81], [-0.0, 3.89, 10.8], [0.0, 5.84, 12.74], [1.95, 3.9, 12.74], [0.0, 3.9, 12.77], [1.95, 5.84, 14.54], [0.0, 3.9, 14.72], [1.95, 5.84, 17.01], [0.0, 3.9, 17.2], [1.95, 5.84, 18.97], [-1.95, 3.9, 19.0], [0.0, 1.95, 19.0], [0.02, 3.91, 20.95], [1.89, 5.78, 20.96], [1.99, 3.92, 23.02], [0.02, 5.83, 23.02], [-1.89, 1.98, 22.85], [0.09, 3.94, 24.74], [-1.68, 2.26, 25.02], [0.42, 2.11, 50.71], [-1.86, 3.73, 50.72], [-1.3, 2.1, 49.62], [-1.83, 5.45, 49.63], [-0.21, 3.62, 48.41], [-3.33, 4.32, 48.41], [2.17, 3.69, 47.1], [0.46, 5.87, 47.03], [0.24, 3.91, 46.59], [-3.67, 3.92, 46.59], [-1.72, 4.11, 46.11], [0.02, 1.97, 46.17], [0.57, 4.13, 44.76], [-0.09, 7.57, 44.76], [-1.75, 1.9, 43.8], [-1.65, 5.9, 43.8], [0.24, 5.86, 42.55], [2.2, 3.9, 42.54], [-1.7, 3.91, 42.55], [0.25, 1.96, 42.56], [-3.6, 3.95, 41.3], [0.2, 3.85, 41.3], [-2.04, 5.63, 40.33], [-1.38, 2.19, 40.33], [0.24, 5.84, 38.99], [2.21, 3.89, 38.89], [-1.7, 5.84, 38.52], [-1.7, 1.95, 38.52], [0.25, 1.95, 38.05], [-1.7, 3.89, 38.14], [-1.37, 6.08, 36.71], [1.86, 5.62, 36.71], [-3.7, 3.85, 35.74], [0.29, 3.96, 35.75], [2.19, 3.91, 34.5], [0.25, 5.85, 34.49], [0.25, 1.96, 34.5], [-1.7, 3.9, 34.51], [-1.65, 2.01, 33.25], [-1.75, 5.8, 33.25], [-0.09, 3.68, 32.28], [-3.33, 4.14, 32.28], [2.19, 3.66, 30.92], [0.45, 5.84, 30.85], [0.23, 3.89, 30.46], [-3.65, 3.89, 30.47], [-1.71, 4.12, 29.98], [0.01, 1.92, 30.08], [0.66, 4.12, 28.66], [-0.08, 7.44, 28.63], [1.91, 5.83, 27.15], [2.24, 2.3, 27.75], [-0.03, 5.79, 26.48], [2.05, 3.89, 26.44]], "largest_force_eV_per_A": 0.024}, "notes_on_the_results": {"warnings": ["Bi₂TeO₆'s bare levels, and so the dipole, are those of its partly filled plane, and may be far from a real surface's. So may the line-up, where the crystals hardly bond."]}, "run_times": ["structure search with the learned potential PET-MAD and D3 (102 atoms): 317 s on 16 vCPUs (AMD EPYC).", "r²SCAN+rVV10 potentials and edges of a bulk crystal in our DFT code, 2 runs (12 to 18 atoms): 8 to 9 s each on 16 vCPUs (AMD EPYC).", "HSE06 band edges of a bulk crystal in our DFT code, 2 runs (12 to 18 atoms): 14 to 26 s each on 16 vCPUs (AMD EPYC, Intel Xeon).", "r²SCAN+rVV10 relaxation of a slab in our DFT code, 3 runs (48 to 102 atoms): 56 to 827 s each on 16 vCPUs (AMD EPYC, Intel Xeon).", "r²SCAN+rVV10 single point of a slab in our DFT code, 3 runs (48 to 102 atoms): 24 to 121 s each on 16 vCPUs (AMD EPYC)."]}